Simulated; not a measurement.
{"material": "P6₃/mmc V₂AlC(10-10) on Pbcn MgTe₂O₅(110)", "family": "metals on semiconductors and insulators", "design": {"substrate": "MgTe2O5", "film": "V2AlC", "fit": 1}, "method": "One abrupt interface between two stoichiometric slabs in vacuum, at 0 K, with the film strained to the substrate. Indices are on the axes of each space group's standard setting. Each crystal was relaxed beforehand in r²SCAN+rVV10 in VASP. The learned potential PET-MAD ranked its faces and endings, and with D3 chose the arrangement, and but for magnetic metals and some other magnets set the film's thinning and inner displacements and each slab's far face, which DFT holds as they are. r²SCAN+rVV10 in our DFT code (PAW, 480 eV, dipole correction) relaxed up to 6 Å on each side of the interface, and the same atoms of each slab alone, for up to three pairs of endings. The values are those of the pair with the highest work of separation less the cost of its two cuts, which is the potential's less what the bare slabs gain in DFT. Band edges are those of the unstrained bulk crystals in HSE06, plus any spin–orbit shift from r²SCAN in VASP, lined up by the atoms' potentials in each slab's middle, and followed to the interface along any field there.", "check_against_measurements": {"summary": "The barriers were compared with published measurements on 249 pairs, whatever face was measured and with a pair's two barriers related by its measured gap, and were 0.45 eV off for electrons and 0.53 for holes (root mean square), with the largest misses on wide gaps. Their differences between two substrates under one metal beat predicting none, though for electrons only narrowly without the gaps of over 5 eV, but those between two metals on one substrate didn't: they were 0.44 eV off against 0.38, though 70% of those measured at 0.2 eV or more had the right sign. The works were compared with those of 62 pairs, mostly from liquid drops on ceramics or glass and then raised by 28% (the median by which the solid metals' calculated surface energies exceed their liquids' measured surface tensions), and were 0.76 J/m² too high on average, most of all on nitrides, SiC and diamond, and their differences were worse than predicting none (1.04 against 0.54 J/m²). The dipole is unchecked. Where two metals' barriers were calculated to differ by 0.65 eV or more, the measured difference was typically a third of that, so a ranking of metals is the calculation's, and may not hold in real contacts. The 25 electron barriers that were calculated at 0.6 eV or less, with 1.5 eV or more for holes, were 0.5 eV too low on average. About a fifth of the library was added after this comparison: most of its magnets, ordered alloys and semimetals, every crystal of over 24 atoms, and those with Pr, Nd or a noble gas. Eleven electron barriers with those metals, seven of them Cr's, were then 0.77 eV off, or 0.43 without Cr on BN, which was 2.2 eV too low. Three more were stopped unfinished.", "properties": {"electron barrier": {"bar": "missed, with an error in a change of substrate of 0.63 eV, against a bar of 0.40 and 1.31 for predicting no change", "least_change_taken_as_resolved": "0.65 eV"}, "hole barrier": {"bar": "missed, with an error in a change of substrate of 0.80 eV, against a bar of 0.40 and 1.71 for predicting no change", "least_change_taken_as_resolved": "0.8 eV"}}, "failed": {"a barrier's change between two metals on one substrate": "an error of 0.44 eV, against a bar of 0.40 and 0.38 for predicting no change", "work of separation": "an error in a change of 1.04 J/m², against a bar of 0.45 and 0.54 for predicting no change"}}, "known_limit": "Against measurements of liquid metals on crystals with a gap, this method's works of separation did worse than predicting no change. They are those of ideal, clean faces, and can be many times the measured ones, above all on diamond, SiC and nitrides.", "warnings": ["Only those faces of MgTe₂O₅ that have small cells were tried, so it may have one of lower energy.", "Nothing tests how far the two crystals would react in time, or whether this interface could be grown. Other faces, endings or oxygen contents can give very different values."], "caution": "Some of these results are doubtful; see the notes after them.", "substrate": {"formula": "MgTe2O5", "space_group": "Pbcn", "lattice_lengths_A": [7.217, 10.587, 5.939], "face": "(110)", "cells_in_the_ending": 1, "outer_planes_before_relaxing": "Mg₂O₂, O₂ at 0.4 Å, Te₂O₂ at 1.2 Å, O₄ at 2.4 Å (the cut goes through a plane of Mg₂O₄, and leaves it partly filled, with Mg₂O₂)", "on_the_relaxed_bare_face": "each element's outermost atom lies at a depth of 0.0 Å for O, 0.6 Å for Mg and 0.8 Å for Te", "hse06_gap_eV": 3.27, "r2scan_rvv10_gap_without_spin_orbit_coupling_eV": 2.68, "spin_orbit_coupling_included": true, "bare_ionisation_energy_eV": 6.46, "bare_electron_affinity_eV": 3.19}, "film": {"formula": "V2AlC", "space_group": "P6_3/mmc", "lattice_lengths_A": [2.88, 2.88, 13.097], "face": "(10-10)", "cells_in_the_ending": 1, "outer_planes_before_relaxing": "Al, V₂ at 0.8 Å, C₂ at 1.7 Å, V₂Al at 2.5 Å", "on_the_relaxed_bare_face": "each element's outermost atom lies at a depth of 0.0 Å for Al, 0.9 Å for V and 1.4 Å for C", "note": "The lattice lengths are the unstrained crystal's, and the bare levels the strained film's.", "bare_work_function_eV": 4.39}, "fit": "2 cells of V₂AlC(10-10) on 1 of MgTe₂O₅(110), with [1-210] along [001], in 76.1 Å² and 208 atoms; the film is strained by +3.1% and −2.2% in the plane and +0.6% along its normal", "values": {"electron_barrier_eV": 3.0, "hole_barrier_eV": 0.27, "work_of_separation_J_per_m2": 1.58, "shortest_distance_across_A": 1.78, "interface_dipole_eV": -1.8}, "standard_errors": {"electron_barrier_eV": 0.2, "hole_barrier_eV": 0.2, "interface_dipole_eV": 0.2}, "definitions": {"electron_barrier_eV": "The substrate's conduction edge less the Fermi level.", "hole_barrier_eV": "The Fermi level less the substrate's valence edge.", "work_of_separation_J_per_m2": "The energy to part the interface into two relaxed slabs, with the film still strained.", "shortest_distance_across_A": "The shortest distance between an atom of the substrate and one of the film.", "interface_dipole_eV": "How far joining raises the film's levels against the substrate's, from where a common vacuum level puts them.", "standard_errors": "Rough allowances for tied endings, a field in a slab, charge in r²SCAN's bands or a semimetal's gap on the k-mesh. They aren't statistical, and leave out the method's own error."}, "search": ["the learned potential PET-MAD, with D3's dispersion, relaxed 32 placings, and has a work of separation of 1.69 J/m² for this one", "MgTe₂O₅ ends, before relaxing and in one cell of its face, in Mg₂O₂, O₂ at 0.4 Å, Te₂O₂ at 1.2 Å, O₄ at 2.4 Å (the cut goes through a plane of Mg₂O₄, and leaves it partly filled, with Mg₂O₂)", "V₂AlC ends, before relaxing and in one cell of its face, in Al, V₂ at 0.8 Å, C₂ at 1.7 Å, V₂Al at 2.5 Å"], "other_endings": [], "bonding": "shortest distance across 1.78 Å (Al–O, the film's atom first); contacts within 1.17 times their covalent radii and 0.7 Å of both atoms' shortest: Al–O 2.6 per nm² at 1.78 Å, V–O 5.3 per nm² at 2.04–2.10 Å, Al–Te 1.3 per nm² at 2.60 Å, V–Te 2.6 per nm² at 2.68–2.72 Å", "structure": {"cell_A": [[5.939, 0.0, 0.0], [0.0, 12.813, 0.0], [0.0, 0.0, 51.84]], "symbols": "O O Mg Mg O O Te Te O O O O O O Te Te Te Te O O O O O O Te Te O O Mg Mg O O O O Mg Mg O O Te Te O O O O O O Te Te Te Te O O O O O O Te Te O O Mg Mg O O O O Mg Mg O O Te Te O O O O O O Te Te Te Te O O O O O O Te Te O O Mg Mg O O O O Mg Mg O O Te Te O O O O O O Te Te Te Te O O O O O O Te Te O O Mg Mg O O Al V V C C V V Al V V Al C C V V Al V V Al C C V V Al V V Al C C V V Al V V Al C C V V Al Al V V C C V V Al V V Al C C V V Al V V Al C C V V Al V V Al C C V V Al V V Al C C V V Al", "substrate_atoms": 128, "positions_from_the_learned_potential_A": [[4.53, 12.15, 6.78], [4.38, 5.75, 6.78], [4.42, 3.89, 7.38], [4.49, 10.3, 7.38], [3.87, 8.57, 6.82], [5.03, 2.16, 6.82], [5.6, 0.61, 7.62], [3.31, 7.01, 7.62], [2.67, 3.51, 8.18], [0.3, 9.92, 8.19], [5.15, 4.28, 9.2], [3.75, 10.68, 9.2], [4.3, 7.09, 9.32], [4.62, 0.67, 9.32], [0.03, 5.9, 9.67], [2.93, 12.3, 9.67], [0.07, 9.75, 10.0], [2.9, 3.34, 10.0], [1.45, 8.35, 10.23], [1.52, 1.95, 10.22], [1.12, 11.24, 10.51], [1.85, 4.83, 10.51], [3.29, 12.26, 11.5], [5.62, 5.85, 11.5], [0.04, 2.2, 11.55], [2.93, 8.61, 11.55], [2.66, 6.96, 12.36], [0.31, 0.55, 12.37], [1.48, 11.7, 12.49], [1.48, 5.3, 12.49], [1.09, 3.22, 12.74], [1.88, 9.63, 12.74], [4.85, 8.35, 12.91], [4.06, 1.95, 12.91], [4.45, 12.69, 13.16], [4.45, 6.28, 13.16], [3.26, 4.61, 13.32], [5.64, 11.01, 13.32], [5.9, 9.35, 14.09], [3.0, 2.94, 14.09], [2.67, 12.17, 14.1], [0.3, 5.76, 14.1], [4.85, 0.4, 15.18], [4.06, 6.8, 15.18], [4.45, 3.22, 15.44], [4.45, 9.63, 15.44], [5.9, 1.86, 15.67], [3.0, 8.27, 15.67], [0.03, 5.65, 15.94], [2.94, 12.06, 15.94], [1.48, 4.29, 16.17], [1.48, 10.7, 16.17], [1.09, 7.12, 16.43], [1.88, 0.71, 16.43], [3.26, 8.16, 17.5], [5.64, 1.75, 17.5], [0.03, 10.98, 17.52], [2.94, 4.57, 17.52], [2.67, 2.91, 18.29], [0.3, 9.31, 18.29], [1.48, 7.64, 18.45], [1.48, 1.23, 18.45], [1.09, 11.97, 18.7], [1.88, 5.57, 18.7], [4.85, 4.29, 18.87], [4.06, 10.7, 18.87], [4.45, 8.62, 19.12], [4.45, 2.22, 19.12], [3.26, 0.54, 19.28], [5.64, 6.95, 19.28], [5.9, 5.28, 20.05], [3.0, 11.69, 20.05], [2.67, 8.1, 20.07], [0.3, 1.7, 20.07], [4.85, 9.14, 21.14], [4.06, 2.74, 21.14], [4.45, 11.97, 21.4], [4.45, 5.56, 21.4], [5.9, 10.61, 21.64], [3.0, 4.2, 21.64], [0.03, 1.59, 21.9], [2.94, 7.99, 21.9], [1.48, 0.23, 22.13], [1.48, 6.64, 22.13], [1.09, 3.05, 22.39], [1.88, 9.46, 22.39], [3.26, 4.09, 23.47], [5.64, 10.5, 23.47], [0.03, 6.91, 23.49], [2.94, 0.51, 23.49], [2.67, 11.65, 24.25], [0.3, 5.25, 24.25], [1.48, 3.57, 24.41], [1.48, 9.98, 24.41], [1.09, 7.91, 24.67], [1.88, 1.5, 24.67], [4.85, 0.22, 24.83], [4.06, 6.63, 24.83], [4.44, 4.58, 25.13], [4.49, 10.99, 25.09], [3.3, 9.32, 25.2], [5.65, 2.9, 25.26], [5.89, 1.23, 26.06], [3.1, 7.68, 26.06], [2.61, 4.05, 26.02], [0.38, 10.47, 26.09], [4.8, 5.14, 27.09], [4.19, 11.46, 27.13], [4.64, 7.97, 27.25], [4.35, 1.53, 27.29], [0.04, 6.48, 27.58], [2.94, 0.19, 27.56], [5.79, 10.43, 27.89], [2.85, 3.65, 27.84], [1.69, 9.11, 28.35], [1.75, 2.09, 27.94], [0.69, 12.0, 28.51], [1.6, 4.95, 28.52], [3.23, 0.02, 29.39], [5.66, 6.6, 29.41], [4.32, 4.48, 30.82], [2.72, 9.08, 29.96], [2.2, 7.49, 30.78], [1.26, 0.83, 31.62], [1.59, 12.22, 30.2], [1.32, 5.83, 30.26], [1.32, 4.21, 31.66], [1.8, 10.41, 30.92], [1.31, 8.94, 45.06], [2.8, 11.11, 44.29], [2.8, 6.77, 44.3], [1.31, 5.56, 43.78], [1.31, 12.32, 43.78], [2.79, 0.47, 42.84], [2.79, 4.6, 42.84], [2.79, 8.94, 42.76], [1.31, 11.08, 42.04], [1.31, 6.8, 42.05], [1.31, 2.54, 42.0], [2.79, 5.69, 41.19], [2.79, 12.2, 41.19], [1.31, 0.45, 40.35], [1.31, 4.62, 40.35], [1.31, 8.94, 40.35], [2.79, 11.06, 39.56], [2.79, 6.83, 39.56], [2.79, 2.54, 39.54], [1.31, 5.74, 38.71], [1.31, 12.15, 38.71], [2.79, 0.43, 37.86], [2.79, 4.65, 37.86], [2.79, 8.94, 37.87], [1.31, 11.04, 37.08], [1.31, 6.84, 37.08], [1.31, 2.54, 37.06], [2.8, 5.78, 36.21], [2.8, 12.1, 36.22], [4.27, 0.42, 35.35], [4.28, 4.65, 35.34], [4.28, 8.94, 35.44], [2.82, 11.01, 34.57], [2.81, 6.88, 34.58], [2.72, 2.54, 34.64], [1.31, 5.97, 33.7], [1.31, 11.93, 33.72], [2.73, 0.31, 33.05], [2.75, 4.79, 33.0], [1.32, 2.52, 32.23], [4.28, 8.94, 45.06], [5.77, 11.11, 44.29], [5.77, 6.77, 44.3], [4.28, 5.56, 43.78], [4.28, 12.32, 43.78], [5.76, 0.47, 42.84], [5.76, 4.6, 42.84], [5.76, 8.94, 42.76], [4.28, 11.08, 42.04], [4.28, 6.8, 42.05], [4.28, 2.54, 42.0], [5.76, 5.69, 41.19], [5.76, 12.2, 41.19], [4.28, 0.45, 40.35], [4.28, 4.62, 40.35], [4.28, 8.94, 40.35], [5.76, 11.06, 39.56], [5.76, 6.83, 39.56], [5.76, 2.54, 39.54], [4.28, 5.74, 38.71], [4.28, 12.15, 38.71], [5.76, 0.43, 37.86], [5.76, 4.65, 37.86], [5.76, 8.94, 37.88], [4.28, 11.04, 37.07], [4.28, 6.84, 37.07], [4.28, 2.53, 37.06], [5.76, 5.77, 36.22], [5.75, 12.11, 36.22], [1.31, 0.4, 35.38], [1.31, 4.68, 35.37], [1.31, 8.95, 35.44], [5.74, 11.01, 34.58], [5.75, 6.88, 34.6], [5.83, 2.54, 34.64], [4.29, 5.92, 33.68], [4.28, 11.99, 33.61], [5.83, 0.33, 33.06], [5.82, 4.77, 33.01], [4.27, 2.43, 32.45]], "relaxed_positions_A": [[4.53, 12.15, 6.78], [4.38, 5.75, 6.78], [4.42, 3.89, 7.38], [4.49, 10.3, 7.38], [3.87, 8.57, 6.82], [5.03, 2.16, 6.82], [5.6, 0.61, 7.62], [3.31, 7.01, 7.62], [2.67, 3.51, 8.18], [0.3, 9.92, 8.19], [5.15, 4.28, 9.2], [3.75, 10.68, 9.2], [4.3, 7.09, 9.32], [4.62, 0.67, 9.32], [0.03, 5.9, 9.67], [2.93, 12.3, 9.67], [0.07, 9.75, 10.0], [2.9, 3.34, 10.0], [1.45, 8.35, 10.23], [1.52, 1.95, 10.22], [1.12, 11.24, 10.51], [1.85, 4.83, 10.51], [3.29, 12.26, 11.5], [5.62, 5.85, 11.5], [0.04, 2.2, 11.55], [2.93, 8.61, 11.55], [2.66, 6.96, 12.36], [0.31, 0.55, 12.37], [1.48, 11.7, 12.49], [1.48, 5.3, 12.49], [1.09, 3.22, 12.74], [1.88, 9.63, 12.74], [4.85, 8.35, 12.91], [4.06, 1.95, 12.91], [4.45, 12.69, 13.16], [4.45, 6.28, 13.16], [3.26, 4.61, 13.32], [5.64, 11.01, 13.32], [5.9, 9.35, 14.09], [3.0, 2.94, 14.09], [2.67, 12.17, 14.1], [0.3, 5.76, 14.1], [4.85, 0.4, 15.18], [4.06, 6.8, 15.18], [4.45, 3.22, 15.44], [4.45, 9.63, 15.44], [5.9, 1.86, 15.67], [3.0, 8.27, 15.67], [0.03, 5.65, 15.94], [2.94, 12.06, 15.94], [1.48, 4.29, 16.17], [1.48, 10.7, 16.17], [1.09, 7.12, 16.43], [1.88, 0.71, 16.43], [3.26, 8.16, 17.5], [5.64, 1.75, 17.5], [0.03, 10.98, 17.52], [2.94, 4.57, 17.52], [2.67, 2.91, 18.29], [0.3, 9.31, 18.29], [1.48, 7.64, 18.45], [1.48, 1.23, 18.45], [1.09, 11.97, 18.7], [1.88, 5.57, 18.7], [4.85, 4.29, 18.87], [4.06, 10.7, 18.87], [4.45, 8.62, 19.12], [4.45, 2.22, 19.12], [3.26, 0.54, 19.28], [5.64, 6.95, 19.28], [5.9, 5.28, 20.05], [3.0, 11.69, 20.05], [2.67, 8.1, 20.07], [0.3, 1.7, 20.07], [4.85, 9.14, 21.14], [4.06, 2.74, 21.14], [4.45, 11.97, 21.4], [4.45, 5.56, 21.4], [5.9, 10.61, 21.64], [3.0, 4.2, 21.64], [0.03, 1.59, 21.9], [2.94, 7.99, 21.9], [1.48, 0.23, 22.13], [1.48, 6.64, 22.13], [1.09, 3.05, 22.39], [1.88, 9.46, 22.39], [3.26, 4.09, 23.47], [5.64, 10.5, 23.47], [0.03, 6.91, 23.49], [2.94, 0.51, 23.49], [2.67, 11.65, 24.25], [0.3, 5.25, 24.25], [1.48, 3.57, 24.41], [1.48, 9.98, 24.41], [1.09, 7.91, 24.67], [1.88, 1.5, 24.67], [4.85, 0.22, 24.83], [4.06, 6.63, 24.83], [4.44, 4.57, 25.11], [4.48, 10.98, 25.07], [3.3, 9.31, 25.22], [5.64, 2.89, 25.26], [5.9, 1.22, 26.03], [3.08, 7.67, 26.04], [2.63, 4.05, 26.03], [0.37, 10.46, 26.11], [4.82, 5.13, 27.09], [4.18, 11.46, 27.14], [4.61, 7.95, 27.26], [4.36, 1.52, 27.29], [0.01, 6.51, 27.56], [2.94, 0.22, 27.57], [5.74, 10.44, 27.88], [2.9, 3.66, 27.83], [1.71, 9.07, 28.49], [1.79, 2.1, 27.96], [0.65, 11.98, 28.54], [1.69, 4.96, 28.53], [3.22, 0.04, 29.39], [5.64, 6.56, 29.4], [4.34, 4.47, 30.81], [2.75, 9.06, 30.05], [2.17, 7.49, 30.9], [1.29, 0.83, 31.63], [1.61, 12.17, 30.19], [1.35, 5.87, 30.21], [1.33, 4.22, 31.64], [1.87, 10.42, 31.01], [1.32, 8.93, 45.08], [2.8, 11.1, 44.31], [2.81, 6.76, 44.32], [1.32, 5.55, 43.8], [1.32, 12.32, 43.8], [2.8, 0.46, 42.86], [2.8, 4.59, 42.86], [2.8, 8.94, 42.78], [1.32, 11.08, 42.06], [1.32, 6.8, 42.07], [1.32, 2.53, 42.02], [2.8, 5.68, 41.21], [2.8, 12.19, 41.21], [1.31, 0.44, 40.36], [1.32, 4.62, 40.37], [1.31, 8.93, 40.37], [2.8, 11.05, 39.57], [2.8, 6.82, 39.57], [2.8, 2.53, 39.56], [1.31, 5.73, 38.73], [1.31, 12.14, 38.73], [2.8, 0.43, 37.87], [2.8, 4.63, 37.87], [2.8, 8.94, 37.88], [1.31, 11.04, 37.09], [1.32, 6.84, 37.09], [1.31, 2.53, 37.07], [2.81, 5.76, 36.24], [2.8, 12.11, 36.24], [4.28, 0.41, 35.37], [4.28, 4.65, 35.37], [4.29, 8.93, 35.41], [2.82, 11.01, 34.59], [2.82, 6.86, 34.59], [2.76, 2.54, 34.6], [1.32, 5.95, 33.72], [1.31, 11.91, 33.72], [2.75, 0.32, 33.05], [2.76, 4.75, 33.0], [1.33, 2.52, 32.19], [4.29, 8.93, 45.08], [5.77, 11.1, 44.31], [5.77, 6.76, 44.32], [4.29, 5.55, 43.8], [4.29, 12.32, 43.8], [5.77, 0.46, 42.86], [5.77, 4.59, 42.86], [5.77, 8.94, 42.78], [4.29, 11.08, 42.06], [4.29, 6.8, 42.07], [4.29, 2.53, 42.02], [5.77, 5.68, 41.21], [5.77, 12.19, 41.21], [4.28, 0.44, 40.36], [4.28, 4.62, 40.37], [4.28, 8.93, 40.37], [5.77, 11.05, 39.57], [5.77, 6.82, 39.57], [5.77, 2.53, 39.56], [4.28, 5.73, 38.73], [4.28, 12.14, 38.73], [5.77, 0.43, 37.87], [5.77, 4.63, 37.87], [5.77, 8.94, 37.87], [4.28, 11.04, 37.08], [4.28, 6.83, 37.09], [4.28, 2.53, 37.07], [5.76, 5.75, 36.24], [5.76, 12.12, 36.24], [1.31, 0.39, 35.39], [1.32, 4.67, 35.4], [1.32, 8.94, 35.39], [5.74, 11.02, 34.6], [5.75, 6.85, 34.6], [5.81, 2.54, 34.6], [4.29, 5.9, 33.69], [4.29, 11.98, 33.63], [5.83, 0.33, 33.05], [5.83, 4.74, 33.01], [4.27, 2.34, 32.29]], "largest_force_eV_per_A": 0.066}, "notes_on_the_results": {"warnings": ["MgTe₂O₅'s bare levels, and so the dipole, are those of its partly filled plane, and may be far from a real surface's. So may the line-up, where the crystals hardly bond.", "The Fermi level has reached r²SCAN's own valence band, whose carriers hold it back, so the barriers are less sure. The edges are read just behind the relaxed atoms.", "The joined cell has rearranged, moving an atom of Te in MgTe₂O₅ by 2.7 Å, and another search could end elsewhere.", "The crystals have begun to react or mix, and the values include that. These atoms have lost at least half of their shortest bonds to their own crystal, and are bonded to the other: 1 Te of MgTe₂O₅ (from O to Al) and 2 O of MgTe₂O₅ (from Te to Al)."]}, "run_times": ["structure search with the learned potential PET-MAD and D3 (208 atoms): 1,003 s on 16 vCPUs (AMD EPYC).", "r²SCAN+rVV10 potentials and edges of a bulk crystal in our DFT code (32 atoms): 8 s on 16 vCPUs (AMD EPYC).", "HSE06 band edges of a bulk crystal in our DFT code (32 atoms): 12 s on 60 vCPUs (AMD EPYC).", "r²SCAN+rVV10 relaxation of a slab in our DFT code, 3 runs (80 to 208 atoms): 166 to 1,847 s each on 16 vCPUs (Intel Xeon).", "r²SCAN+rVV10 single point of a slab in our DFT code (208 atoms): 457 s on 60 vCPUs (Intel Xeon).", "r²SCAN+rVV10 single point of a slab in our DFT code, 2 runs (80 to 128 atoms): 130 to 749 s each on 16 vCPUs (Intel Xeon)."]}